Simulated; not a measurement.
{"property": "local vibrational modes of a defect", "host": "monoclinic HfO₂", "formula": "HfO2", "defect": "Li on a site of Hf", "symbol": "Li_Hf", "charge": "-1", "space_group_of_the_host": "P2_1/c", "series": ["Local modes of an atom on a site of Hf in monoclinic HfO₂", "Local modes of Li_Hf in monoclinic HfO₂, by charge", "Local modes of Li_Hf(-1) across hosts"], "method": "Every value is calculated by DFT, and not measured, in the plane-wave PAW program VASP 6.6.1, and is in the meta-GGA r²SCAN unless it's under another method's name. The cell has 96 sites, on the lattice of r²SCAN in our DFT code, with one mean-value k-point, a cutoff of 500 eV and the PAW files Hf_sv_GW, Li_sv_GW and O_GW_new. Its charge has a uniform background, and its forces no correction for that. Each run began with a rough one in PBEsol, from neutral atoms, whose mismatch in charge can set off a BRMIX warning there. The form and spin that it starts from were the lowest at this charge in HSE06, in a search of many sites, shapes and spins in our DFT code, in which this charge is stable for some Fermi levels. That leaves out states whose carrier spreads into the host's bands. Such a search misses a lower form in about 4% of cases. r²SCAN relaxed that start, and moved each light atom (Li#2 and O#1) by ±0.02 Å along three axes. The other force constants began as the perfect supercell's in r²SCAN, with guessed springs for new bonds. Those that a local mode needs were then calculated, by further moves along it, until at least 95% of it lay along calculated moves. That analysis is by our own code. To compare methods, the screened hybrid HSE06 and the GGAs PBEsol and RPBE were each set to relax the defect in that cell, and to move it there along the highest of those modes, up to three (only the highest of a degenerate set), allowing for a small change in their shape. All keep that one lattice. Each method's own would change its values. There is no dispersion term, spin–orbit coupling, temperature or zero-point expansion of the lattice.", "lab_check": "For modes of heavier atoms, r²SCAN passed a check against 45 measured lines in semiconductors, with none in an oxide. It found no mode for one. Its harmonic values of the rest were 2.0% off on average and 9% at worst, and its changes between defects in one host were 8% off, with the right sign in 269 of the 270 that were over 3%. HSE06 was about 2% off, and PBEsol and RPBE 3 to 4% too low. Over both H and heavier atoms, 45 isotope shifts were 4.6% off. Most of the measured lines were read in abstracts, reviews and tables, and no mode in a gap of the host's bands was among them.", "known_error": "In 95 defects in oxides, nitrides and other crystals with wide gaps, a cell of about twice this size changed local modes by 0.5% on average and 2.6% at most, but for one that relaxed otherwise. A 2×2×2 k-mesh changed those of about 120 defects by 0.2% on average and 3% at most. Harder PAW files at 950 eV changed 115 defects' modes by 0.5% on average and 7% at most. Moving every atom changed three defects' by at most 0.2%. A mode near a band's edge can count as local in one cell and not in another, and one can be missed if it's weakly localised, above all in a gap, or if it lies mostly on a displaced neighbour. Under 1,000 cm⁻¹ HSE06's values, which come from its forces, are now and then rough. ", "definitions": "A local mode here lies outside the perfect crystal's phonon bands (over 1% above their top, or in a gap and 2.5% clear of them), and has at least 30% of its kinetic energy on the light atoms and their neighbours. The defect's other atoms may have modes of their own, which are given apart, and only where they were calculated and lie over 2% above the bands. The point group is that of the atoms within about 3 Å of the defect, to 0.05 Å. Modes that it makes degenerate are given as one, at their mean, since the cell's shape and its k-points can split them, and can lower the point group too. Wavenumbers are harmonic unless they're called anharmonic, and are for each element's commonest isotope. Whether a mode shows in infrared absorption or Raman scattering isn't calculated. A light atom's force constants and own wavenumbers are with every other atom held, along its three principal axes, and aren't lines of a spectrum. Its quartiles are those of the wavenumbers among which its kinetic energy along that axis is shared once all atoms move. Inside the host's bands these are rough, since they rest mostly on the perfect crystal's force constants, and are no sharp lines. A small v is a vacancy.", "structure_in_r²SCAN": {"shape": "One Li lies 0.34 Å from a 7-fold site of Hf, with 6 O at 1.95 to 2.49 Å. Of the host's other atoms, these have drawn together: O–O from 2.79 to 1.49 Å. Of the host's other atoms, these have drawn apart: Hf–O from 2.14 to 3.01 Å.", "point_group": "C1", "atoms_Å": {"O#1": "0.000 0.000 0.000", "Li#2": "-1.057 1.803 -0.160", "O#3": "-0.081 0.426 1.421", "O#4": "0.654 2.639 0.238", "O#5": "-1.805 3.024 -1.575", "Hf#6": "1.803 -1.113 -0.421", "O#7": "-2.279 3.112 1.127"}, "largest_force_left_eV/Å": 0.007}, "electrons_in_r²SCAN": {"net_spin_μB": 0, "least_gap_within_one_spin_at_the_k_point_eV": 3.69, "energies_of_other_net_spins_above_it_unrelaxed_eV": {"2 μB": 3.02}}, "top_of_the_host's_phonon_bands_in_r²SCAN": "820 cm⁻¹, from the force constants of a perfect cell of 144 sites. Those lack the long-range field of the longest longitudinal optical waves, which may lie higher, or in a gap. Without that field a gap among the optical bands can also close, and a mode in it then isn't listed.", "local_modes": [{"r²SCAN_wavenumber_cm⁻¹": 863, "degeneracy": 1, "lies": "5% above the host's phonon bands, but so near them that the longest longitudinal optical waves, which the cell lacks, may reach it", "motion": "It mainly stretches O#3–O#1.", "shares_of_its_kinetic_energy": {"O#3": 0.51, "O#1": 0.49}, "moves_for_a_longest_of_1": {"O#1": "0.16 -0.34 -0.90", "O#3": "-0.05 0.28 0.96"}, "changes_of_bonds_with_those_moves": {"O#1–Li#2": 0.32, "Li#2–O#3": 0.48, "O#1–O#3": 1.97, "O#1–Hf#6": -0.49}, "isotopes_in_r²SCAN": [{"change": "¹⁸O in place of ¹⁶O at O#1", "wavenumber_cm⁻¹": 839, "shift_cm⁻¹": -23.6}, {"change": "¹⁸O in place of ¹⁶O at O#3", "wavenumber_cm⁻¹": 838, "shift_cm⁻¹": -24.6}], "by_method_cm⁻¹": {"r²SCAN": 863, "HSE06": 952, "PBEsol": 867, "RPBE": 837}, "methods'_range_as_%_of_their_mean": 13.0}], "light_atoms_in_r²SCAN": [{"atom": "Li#2", "neighbours_Å": {"O#4": 1.945, "O#5": 2.013, "O#1": 2.096, "O#7": 2.205, "O#3": 2.312}, "principal_axes": [{"axis": "-0.85 0.25 -0.45", "force_constant_eV/Å²": 4.4, "own_wavenumber_cm⁻¹": 413, "quartiles_cm⁻¹": [400, 410, 410]}, {"axis": "0.38 0.90 -0.22", "force_constant_eV/Å²": 2.74, "own_wavenumber_cm⁻¹": 326, "quartiles_cm⁻¹": [290, 310, 340]}, {"axis": "-0.35 0.36 0.86", "force_constant_eV/Å²": 1.71, "own_wavenumber_cm⁻¹": 257, "quartiles_cm⁻¹": [210, 230, 260]}]}, {"atom": "O#1", "neighbours_Å": {"O#3": 1.486, "Li#2": 2.096, "Hf#6": 2.161}, "principal_axes": [{"axis": "-0.18 0.42 0.89", "force_constant_eV/Å²": 23.3, "own_wavenumber_cm⁻¹": 629, "quartiles_cm⁻¹": [240, 440, 860]}, {"axis": "0.89 -0.32 0.33", "force_constant_eV/Å²": 9.21, "own_wavenumber_cm⁻¹": 396, "quartiles_cm⁻¹": [360, 390, 420]}, {"axis": "0.43 0.85 -0.31", "force_constant_eV/Å²": 4.04, "own_wavenumber_cm⁻¹": 262, "quartiles_cm⁻¹": [140, 250, 320]}]}], "bonds_by_method_Å": {"mean from Li#2 to O#4 and O#5": {"r²SCAN": 1.979, "HSE06": 1.975, "PBEsol": 1.98, "RPBE": 1.972}, "O#1–O#3": {"r²SCAN": 1.486, "HSE06": 1.454, "PBEsol": 1.473, "RPBE": 1.493}}, "host_crystal": {"primitive_cell_Å": ["5.1136 0.0000 -0.0068", "0.0000 5.1816 0.0000", "-0.8647 0.0000 5.2237"], "supercell_matrices": {"96 sites": [[0, 0, -2], [2, 0, 1], [-1, -2, 0]]}}, "run_times": ["r²SCAN relaxation, force constants and local modes, in VASP, in the small cell (96 atoms): 2,090 s on 32 vCPUs (AMD EPYC).", "HSE06 relaxation and displacements, in VASP, in the small cell (96 atoms): 3,771 s on 32 vCPUs (AMD EPYC).", "PBEsol relaxation and displacements, in VASP, in the small cell (96 atoms): 656 s on 16 vCPUs (AMD EPYC).", "RPBE relaxation and displacements, in VASP, in the small cell (96 atoms): 1,041 s on 16 vCPUs (AMD EPYC).", "r²SCAN single point at another spin, in VASP, in the small cell (96 atoms): 185 s on 32 vCPUs (AMD EPYC)."]}